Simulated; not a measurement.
{"formula": "Au11In9", "space_group": "C2/m", "property": "Bader charges", "method": {"name": "r²SCAN, with Bader's analysis of the density", "program": "our DFT code", "known_error": "In our tests on over 100 crystals, our DFT code's and VASP's mean charges of an element differed by 0.01 e in the median, and by about 0.3 e at most, in perchlorates, where our DFT code's match a calculation with all the electrons."}, "notes": ["Sites are numbered by element in the order of the structure's list, and are given only where an element's atoms differ by 0.05 e or more.", "A Bader charge is not an oxidation state: in a salt it's usually smaller, and in an alloy it also counts how the atoms share the space.", "Our own script averages the atoms' charges, and gives any maximum of the density on a bond between two like atoms of a non-metal or metalloid to those atoms.", "Electrons between the atoms, as in an electride, count as an atom's unless the density has a maximum there.", "The values leave out spin–orbit coupling."], "structure": {"cell": {"a": 13.794, "b": 4.444, "c": 14.34, "beta": 107.18}, "sites": [["Au", "2a", 0, 0, 0], ["Au", "4i", 0.0341, 0, 0.6408], ["Au", "4i", 0.1379, 0, 0.8938], ["Au", "4i", 0.259, 0, 0.7561], ["Au", "4i", 0.3725, 0, 0.6125], ["Au", "4i", 0.4822, 0, 0.8598], ["In", "2d", 0, 0.5, 0.5], ["In", "4i", 0.1138, 0, 0.2507], ["In", "4i", 0.1693, 0, 0.5254], ["In", "4i", 0.3426, 0, 0.9722], ["In", "4i", 0.3665, 0, 0.2409]], "relaxed_in": "r²SCAN", "starting_structure": "a guess, made by putting other elements into another crystal's structure, and relaxing or resizing it with learned potentials"}, "values": {"mean_charges_e": {"Au": -0.61, "In": 0.75}, "charges_of_unlike_sites_e": {"Au1": -0.35, "Au2": -0.73, "Au3": -0.59, "Au4": -0.59, "Au5": -0.72, "Au6": -0.55, "In1": 0.63, "In2": 0.77, "In3": 0.68, "In4": 0.84, "In5": 0.75}, "mean_basin_volumes_Å3": {"Au": 22.5, "In": 19.1}}, "ground_state": {"method": "r²SCAN", "program": "our DFT code", "energy_above_hull_meV_per_atom": 44, "magnetic_order": "none"}, "run_times": {"this_property": ["Our DFT code, r²SCAN single point with Bader charges (20 atoms, 240 k-points): 66 s on 16 vCPUs (Intel Xeon)."]}}